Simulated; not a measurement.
{"reaction": "CoCl2 + AlH(CH3)2 → CoHCl + Al(CH3)2Cl", "what": "Exchange of ligands in the gas: Cl on Co changes places with H on the Al of AlH(CH3)2.", "about": "One reaction of two uncharged molecules in the gas. The first is a precursor for atomic layer or chemical vapour deposition, a fragment of one or the product of its earlier exchanges, and the other a co-reactant, etchant, by-product or radical that it may meet. Such reactions run where doses overlap, and are only analogues of those on a surface. The reaction was listed by rule, so the same pair may react faster in another way, and its molecules may never have been made. Each is taken as a monomer, though some, such as BH3 and many of Al's, dimerise. Formulas show which atoms are joined, and no multiple bonds.", "method": {"program": "PySCF 2.15.1, in Gaussian basis sets with density fitting. Elements beyond Kr have scalar-relativistic core potentials, and lighter ones no relativity.", "search": "The learned potential OrbMol-v2 searched each molecule's shapes, conformers and spins. It sought the path from random guesses with the bonds half made, and by drawing the free molecules together, and followed each saddle down on both sides. Isomers of one complex are taken to interconvert freely.", "structures": "The lowest few forms of each molecule and the lowest path's saddles were relaxed in ωB97X-D3(BJ), in def2-TZVP with def2-SVP on C and H. So were that path's intermediates, and the reactants' complex and the deepest one where the potential binds them by over 34 kJ/mol, in one whole spin. That functional also gave the harmonic vibrations (by finite differences), the dipoles, the Mayer bond orders and the Hirshfeld charges, whose free atoms are spherical, spin-restricted Hartree–Fock ones.", "energies": "Single points on those structures in def2-TZVPD, with no counterpoise correction. ωB97M-V is the main method, and each molecule has the spin that is lowest in it. Open shells are unrestricted, and so is a singlet saddle, pair's complex or molecule with a partly filled d shell, where ωB97X-D3(BJ) finds that lower. Those states were tested for stability only in that functional, from which the others start. The d⁰ molecules of Cr, Ru and Os were tested too, unless a doubt says otherwise, but are taken as open shells only where all four functionals prefer that by 8 kJ/mol or more, since exact exchange favours it. Other singlet molecules are restricted and untested. r²SCAN has no exact exchange, and usually puts barriers too low. Spin–orbit coupling is left out, but for the levels of free O, OH and halogen atoms, which are from separate first-order PBE0 runs in our DFT code.", "CCSD(T)": "On restricted Hartree–Fock orbitals with a frozen core, in def2-TZVPP, plus MP2's change on going to def2-QZVPP. It isn't extrapolated to a complete basis. Transition metals' outer s and p shells, and the d shells of Ga to Br and In to I, are correlated in these valence bases with no counterpoise correction, which overbinds their saddles and complexes (by up to 26 kJ/mol, or 39%, in a few tests in MP2).", "thermal_terms": "Ideal gases at 1 bar, of rigid rotors with unscaled harmonic vibrations, each in one conformer. The entropy of modes under about 100 cm⁻¹ is damped by Grimme's formula. All the methods share these terms.", "rates": "Transition-state theory from the free reactants over each saddle, with Eckart's tunnelling. That is in series with their meeting, as hard spheres 5 Å across, and with the products' parting, by detailed balance with such a meeting (or for a single product, with its falling apart at kT/h). They're forward rates, in the limit of high pressure, with any complex in a steady state. An error of 10 kJ/mol changes one eightfold at 300 °C. The shared entropies' error can be tenfold too, and isn't in the spread."}, "known_errors": ["Against measurements on small molecules, ωB97M-V missed three of our five marks. Its reaction enthalpies are off by 7 kJ/mol on average (8%) in 27 cases with no transition metal, which passed, and by 20 (24%) in 14 with one, which missed. Its 16 rates of abstraction are off threefold on average, which passed. Its 12 other rates are off twentyfold, and their changes between like cases by 106%, which missed. The worst are its only two of transition metals: Ti(NMe2)4 with NH3 is ten million times too slow, for no known reason, and Fe(CO)4 with H2, which changes spin, 20,000 times too fast. Its 20 activation energies are off by 7 kJ/mol (42%), which missed. In that order CCSD(T), which lacks that Ti case, is off by 6%, 16%, elevenfold, eightfold and 21%. Four more cases have no calculated rate. Nearly all the rates are of silanes and germanes, and none is of Mo, W, Ru, Rh or Ir, nor of an exchange between centres, a silylation, an addition to an oxo or a transfer of O.", "In 47 random cases with a rate, most of them small, a separate search from other random starts gave one over ten times higher in 1 (2%), by 300,000 times, and over ten times lower in 2.", "DFT refines only the potential's lowest saddle for a stage, unless that fails. "], "molecules": {"CoCl2": {"spin": "quartet", "reacting_bonds": ["Co–Cl 2.09 Å, order 1.13"], "charges_e": ["Co +0.44"], "dipole_D": 0.0, "symmetry_number": 2}, "AlH(CH3)2": {"spin": "singlet", "reacting_bonds": ["Al–H 1.59 Å, order 0.94"], "charges_e": ["Al +0.55"], "dipole_D": 0.75, "symmetry_number": 2}, "CoHCl": {"spin": "quartet", "reacting_bonds": ["Co–H 1.57 Å, order 0.96"], "charges_e": ["Co +0.47"], "dipole_D": 1.79, "symmetry_number": 1}, "Al(CH3)2Cl": {"spin": "singlet", "reacting_bonds": ["Al–Cl 2.11 Å, order 1.14"], "charges_e": ["Al +0.58"], "dipole_D": 2.18, "symmetry_number": 2}}, "reaction_enthalpy_at_298_K_kJ_mol": {"ωB97M-V": -16.5, "PW6B95-D3(BJ)": -15.2, "PBE0-D3(BJ)": -18.8, "r²SCAN-D4": -8.7, "CCSD(T)": -15.9, "range": "10.1 kJ/mol, 67% of their mean size", "signs": "agree"}, "of_which_zero_point_kJ_mol": -0.7, "reaction_entropy_at_298_K_J_mol_K": 5.2, "ωB97M-V_reaction_free_energy_at_1_bar_kJ_mol": {"100 °C": -18.9, "200 °C": -20.2, "300 °C": -21.6, "400 °C": -23.1}, "paths": [{"whole_spin": "quartet", "tries": 64, "path": "The lowest found. A lower one may exist.", "stages": [{"no_saddle_in_DFT": "On the potential the free reactants can fall together into an intermediate with both the old and the new bonds with no barrier. ωB97X-D3(BJ) single points at 27 places on that approach, from +2 to -179 kJ/mol over those molecules in their lowest spins, rise by 5 kJ/mol, so there may be a barrier of up to about that, but a search from their top found no saddle of this reaction."}, {"no_saddle_in_DFT": "On the potential the free products can fall together into an intermediate with both the old and the new bonds with no barrier. ωB97X-D3(BJ) single points at 25 places on that approach, from +2 to -163 kJ/mol over those molecules in their lowest spins, rise by 5 kJ/mol, so there may be a barrier of up to about that, but a search from their top found no saddle of this reaction."}], "lowest_complexes_found": [{"what": "the products' complex", "enthalpy_over_the_free_reactants_at_298_K_kJ_mol": {"ωB97M-V": -163.1, "PW6B95-D3(BJ)": -163.8, "PBE0-D3(BJ)": -167.3, "r²SCAN-D4": -166.4, "range": "4.2 kJ/mol, 3% of their mean size", "signs": "agree"}, "entropy_at_298_K_J_mol_K": -149.9, "parting": ["Co–Cl 2.31 Å, order 0.56", "Al–H 4.62 Å, order 0.00"], "forming": ["Co–H 1.56 Å, order 1.00", "Al–Cl 2.31 Å, order 0.60"], "other_bonds_between_the_two": ["Cl–Al 2.31 Å, order 0.60"], "charge_on_the_first_reactants_atoms_e": 0.09, "spin_on_them": 2.9}, {"what": "an intermediate with both the old and the new bonds", "enthalpy_over_the_free_reactants_at_298_K_kJ_mol": {"ωB97M-V": -149.5, "PW6B95-D3(BJ)": -155.9, "PBE0-D3(BJ)": -159.3, "r²SCAN-D4": -157.4, "range": "9.8 kJ/mol, 6% of their mean size", "signs": "agree"}, "entropy_at_298_K_J_mol_K": -143.4, "parting": ["Co–Cl 2.29 Å, order 0.62", "Al–H 1.75 Å, order 0.44"], "forming": ["Co–H 1.68 Å, order 0.53", "Al–Cl 2.31 Å, order 0.56"], "other_bonds_between_the_two": ["Co–Al 2.74 Å, order 0.24"], "charge_on_the_first_reactants_atoms_e": 0.01, "spin_on_them": 2.9}]}], "rates": {"no_saddle": "The methods enter only by the reaction's free energy, so their agreement says nothing of the rate's error.", "°C": [100, 200, 300, 400], "log10_rate_constant_cm3_per_molecule_and_s": {"ωB97M-V": [-9.5, -9.4, -9.4, -9.3], "PW6B95-D3(BJ)": [-9.5, -9.4, -9.4, -9.3], "PBE0-D3(BJ)": [-9.5, -9.4, -9.4, -9.3], "r²SCAN-D4": [-9.5, -9.4, -9.4, -9.4], "CCSD(T)": [-9.5, -9.4, -9.4, -9.3], "range": [0.0, 0.0, 0.0, 0.1]}, "ωB97M-V_log10_chance_per_collision": [0.0, 0.0, 0.0, 0.0], "ωB97M-V_limited_at_300_°C_by": "the reactants' meeting, so this is only a ceiling, and the need to line up can make the real rate far lower"}, "doubts": ["Some of these results are doubtful; see the notes after them."], "notes_on_the_results": {"doubts": ["A stage of the quartet path has no saddle in DFT, and its rate takes that stage to be no bottleneck.", "At 100 °C and 1 bar a complex's free energy in ωB97M-V is 89 kJ/mol under both the free reactants' and the products'. So once collisions have cooled it the pair can be held there, and the products may come far more slowly than this rate, which counts only free reactants."]}, "run_times": ["search over shapes, conformers and spins, with the learned potential OrbMol-v2, 4 runs (3 to 10 atoms): 10 to 28 s each on 4 vCPUs (AMD EPYC, Intel Xeon).", "ωB97X-D3(BJ) relaxations and vibrations, and single points in four functionals, in PySCF, 2 runs (3 atoms): 158 to 1,022 s each on 16 vCPUs (AMD EPYC).", "ωB97X-D3(BJ) relaxations and vibrations, and single points in four functionals, in PySCF, 2 runs (10 atoms): 106 to 141 s each on 4 vCPUs (AMD EPYC).", "search for a reaction's path, with the learned potential OrbMol-v2 (13 atoms): 317 s on 16 vCPUs (AMD EPYC).", "ωB97X-D3(BJ) single points along a path, and a saddle search from its top, in PySCF, 2 runs (13 atoms): 8,165 to 11,636 s each on 8 vCPUs (AMD EPYC, Intel Xeon).", "ωB97X-D3(BJ) relaxation of a complex, its vibrations, and single points in four functionals, in PySCF, 3 runs (13 atoms): 2,349 to 3,447 s each on 8 vCPUs (AMD EPYC, Intel Xeon).", "CCSD(T) in a triple-zeta basis, and MP2 in that and a quadruple-zeta one, in PySCF, 2 runs (3 to 10 atoms): 167 to 379 s each on 8 vCPUs (AMD EPYC).", "CCSD(T) in a triple-zeta basis, and MP2 in that and a quadruple-zeta one, in PySCF, 2 runs (3 to 10 atoms): 112 to 158 s each on 4 vCPUs (AMD EPYC, Intel Xeon)."]}